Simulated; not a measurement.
{"series": "On the (110) face of a rutile dioxide, MoF₆ hands one F to a metal atom, while the rest of it bonds to an O atom", "what_changes": "the compound", "about": "These values are gathered from the members' own records, and the series may have further members that aren't given here. A pair of members is compared in the methods that have both. The methods disagree on it if two put it in opposite orders, each by more than any stated margin, and it's otherwise too close to tell if one is within that margin. Signs are counted likewise. A percentage is null where the mean size is within the margin. Agreement between methods doesn't show that they're right.", "quantities": [{"quantity": "the adsorption energy, in eV", "methods_and_checks": ["A model of a step in thermal atomic layer etching. Materials and reagents are varied systematically, so this pair needn't be a known or workable etch. A star marks what is bound to the surface. Each gas is the one written molecule, though some would condense or form dimers, as those of Al and Ga do strongly. Plane-wave PAW DFT on slabs in the DFT code, with no zero-point terms. A learned potential proposed the structures, r²SCAN+rVV10 converged them, and any other method is a single point on those. This sort of step hasn't been checked against measurements on surfaces. RPBE has no dispersion term, so can put a state that dispersion binds, as it does a large adsorbed molecule, far too high. The methods' agreement is therefore also counted without it. A search with twice the effort and another seed led DFT to a highest saddle or a product over 0.1 eV lower in 8 of 28 repeated cases (by up to 1.19 eV), and to another sort of outcome in 3. On bare oxides alone, it found a lower one in 4 of 7. Products in which the halogen has also taken the site of one of the surface's O weren't sought, so the series leave out the few that turned up. "], "members": [{"member": "SnO₂", "note": "O* + MoF₆ → O–MoF₅* + F*. The gas is bound as an adduct, by its Mo to the surface's O. A ligand has all but passed to the surface. Its own record lists a doubt.", "r²SCAN+rVV10": -1.74, "HSE06-D3(BJ)": -1.58, "rev-vdW-DF2": -1.14, "RPBE": 0.01, "ωB97M-V": -1.74}, {"member": "TiO₂", "note": "O* + MoF₆ → O–MoF₅* + F*. The gap all but closes on the way. Its own record lists a doubt.", "r²SCAN+rVV10": -0.83, "HSE06-D3(BJ)": -0.82, "rev-vdW-DF2": -0.57, "RPBE": 0.34}], "agreement": {"margin": 0.03, "all methods but RPBE": {"on_each_member's_sign": {"agree": 2, "disagree": 0}, "on_each_pair's_order": {"agree": 1, "disagree": 0}}, "all methods": {"on_each_member's_sign": {"agree": 0, "disagree": 1, "too_close_to_tell": 1}, "on_each_pair's_order": {"agree": 1, "disagree": 0}}, "HSE06-D3(BJ) against r²SCAN+rVV10": {"on_each_member's_sign": {"agree": 2, "disagree": 0}, "on_each_pair's_order": {"agree": 1, "disagree": 0}, "mean_difference": 0.085, "mean_absolute_difference_as_percent_of_the_mean_size": 6.6, "mean_absolute_difference_in_changes_between_members_as_percent_of_their_mean_size": 16.5}, "rev-vdW-DF2 against r²SCAN+rVV10": {"on_each_member's_sign": {"agree": 2, "disagree": 0}, "on_each_pair's_order": {"agree": 1, "disagree": 0}, "mean_difference": 0.43, "mean_absolute_difference_as_percent_of_the_mean_size": 33.5, "mean_absolute_difference_in_changes_between_members_as_percent_of_their_mean_size": 37.4}, "RPBE against r²SCAN+rVV10": {"on_each_member's_sign": {"agree": 0, "disagree": 1, "too_close_to_tell": 1}, "on_each_pair's_order": {"agree": 1, "disagree": 0}, "mean_difference": 1.46, "mean_absolute_difference_as_percent_of_the_mean_size": 113.6, "mean_absolute_difference_in_changes_between_members_as_percent_of_their_mean_size": 63.7}}}, {"quantity": "the reaction energy, in eV", "methods_and_checks": ["A model of a step in thermal atomic layer etching. Materials and reagents are varied systematically, so this pair needn't be a known or workable etch. A star marks what is bound to the surface. Each gas is the one written molecule, though some would condense or form dimers, as those of Al and Ga do strongly. Plane-wave PAW DFT on slabs in the DFT code, with no zero-point terms. A learned potential proposed the structures, r²SCAN+rVV10 converged them, and any other method is a single point on those. This sort of step hasn't been checked against measurements on surfaces. RPBE has no dispersion term, so can put a state that dispersion binds, as it does a large adsorbed molecule, far too high. The methods' agreement is therefore also counted without it. A search with twice the effort and another seed led DFT to a highest saddle or a product over 0.1 eV lower in 8 of 28 repeated cases (by up to 1.19 eV), and to another sort of outcome in 3. On bare oxides alone, it found a lower one in 4 of 7. Products in which the halogen has also taken the site of one of the surface's O weren't sought, so the series leave out the few that turned up. "], "members": [{"member": "SnO₂", "note": "O* + MoF₆ → O–MoF₅* + F*. HSE06-D3(BJ) is less sure here. It's to the lowest product that was found, and not the path's own. Its own record lists a doubt.", "r²SCAN+rVV10": -2.45, "HSE06-D3(BJ)": -2.47, "rev-vdW-DF2": -1.85, "RPBE": -0.78, "ωB97M-V": -2.54}, {"member": "TiO₂", "note": "O* + MoF₆ → O–MoF₅* + F*. The gap all but closes on the way. HSE06-D3(BJ) is less sure here. It's to the lowest product that was found, and not the path's own. Its own record lists a doubt.", "r²SCAN+rVV10": -2.12, "HSE06-D3(BJ)": -2.26, "rev-vdW-DF2": -1.76, "RPBE": -0.66}], "agreement": {"margin": 0.03, "all methods but RPBE": {"on_each_member's_sign": {"agree": 2, "disagree": 0}, "on_each_pair's_order": {"agree": 1, "disagree": 0}}, "all methods": {"on_each_member's_sign": {"agree": 2, "disagree": 0}, "on_each_pair's_order": {"agree": 1, "disagree": 0}}, "HSE06-D3(BJ) against r²SCAN+rVV10": {"on_each_member's_sign": {"agree": 2, "disagree": 0}, "on_each_pair's_order": {"agree": 1, "disagree": 0}, "mean_difference": -0.08, "mean_absolute_difference_as_percent_of_the_mean_size": 3.5, "mean_absolute_difference_in_changes_between_members_as_percent_of_their_mean_size": 36.4}, "rev-vdW-DF2 against r²SCAN+rVV10": {"on_each_member's_sign": {"agree": 2, "disagree": 0}, "on_each_pair's_order": {"agree": 1, "disagree": 0}, "mean_difference": 0.48, "mean_absolute_difference_as_percent_of_the_mean_size": 21.0, "mean_absolute_difference_in_changes_between_members_as_percent_of_their_mean_size": 72.7}, "RPBE against r²SCAN+rVV10": {"on_each_member's_sign": {"agree": 2, "disagree": 0}, "on_each_pair's_order": {"agree": 1, "disagree": 0}, "mean_difference": 1.56, "mean_absolute_difference_as_percent_of_the_mean_size": 68.5, "mean_absolute_difference_in_changes_between_members_as_percent_of_their_mean_size": 63.6}}}]}